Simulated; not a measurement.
{"subject": "Diffusion of W along the Σ5 (001) twist boundary of Rh (fcc)", "series": ["Solutes and the host's own atoms diffusing along the Σ5 (001) twist boundary of Rh (fcc), in which the moving element changes", "Diffusion of W along grain boundaries of Rh (fcc), in which the boundary changes", "Diffusion of W along the Σ5 (001) twist boundary of metals, in which the host changes"], "method": "Plane-wave PAW r²SCAN, at a cutoff of 450 eV, with no spin–orbit coupling, zero-point energy, tunnelling or entropy. The periodic cell has 150 sites and one defect, 8.5 Å from its images. Its size is fixed, as are the atoms at its second boundary, 13.6 Å away on one side and 15.4 Å on the other side. The perfect crystal's cell has 108 sites, and meshes that are about as dense. A learned potential proposed the defect's forms and the hops between them, some of several atoms at once, within about 4.5 Å of the boundary. An optimiser of ours then relaxed on r²SCAN's forces the forms that might be lowest, and the forms and saddles of the lowest routes, aiming at 0.03 eV/Å, on 5 k-points and with a Gaussian smearing of 0.25 eV. Those runs had no spin. It passed by those of the host's hops that the potential, corrected by the case's DFT results, put about 0.3 eV or more under their route's top. Hops in which atoms pass from site to site in a ring round the cell were left out. Each relaxed hop was traced from end to end, in steps that move no atom by more than about 1 Å, so a short one may have no points but its ends and its top. No frequencies were calculated. Each energy is a single point on 27 k-points, with a search for lower electronic states, extrapolated from a smearing of 0.15 eV. There the program solves a few k-points and interpolates to the rest, and the search's trials take a coarser mesh. The other methods are such single points on r²SCAN's deciding structures, on 27 k-points, scaled to their own volume of Rh: PBEsol (360 eV, lengths × 0.9943) and RPBE (360 eV, lengths × 1.0142). Lengths, charges and moments are r²SCAN's. A route is a chain of hops that carries W on without end, at least partly along the named direction, and its migration barrier is its highest point over that defect's lowest form. A guest and its vacancy or extra atom travel together, within about half the cell's width, so routes on which they part are left out. Each activation energy counts from the lowest state in its own cell, so where the boundary binds the mover it can have a higher one than the crystal and still carry more. An activation energy adds the cost of forming that defect from the lowest state of W in the same cell, with the host's atoms taken from or given to the perfect crystal.", "known_errors": "In random cases without a gap, a second search, twice as hard and on another potential, changed the easiest direction's value by 0.03 eV on average (2% of the mean value), and by over 0.1 eV in 4 of 32, and the other direction's by 0.02 eV on average (1% of the mean value), and by over 0.1 eV in 3 of 32. In tests, mostly of metals' grain boundaries, a new search in a cell of about twice the area changed the easiest direction's value by 0.15 eV on average (8% of the mean value), and by over 0.1 eV in 7 of 12, and the other direction's by 0.13 eV on average (6% of the mean value), and by over 0.1 eV in 3 of 11. One ordered boundary or interface at 0 K isn't a real one, which is more disordered and has many routes.", "lab_check": "This sort missed its lab check, of activation energies in metals. Differences between guests in one metal were off by 0.41 eV, or 148% of their measured size. Differences between metals' self-diffusion were off by 0.50 eV, or 54% of their measured size. Most guests' measurements are of the triple product, which includes segregation, and were compared with the route's top over the guest in the perfect crystal. The median of three of our higher-energy boundaries stood for a polycrystal. Each was taken in its easiest direction, though a real polycrystal needs the harder ones too.", "clean_boundary": {"method": "r²SCAN", "crystal": "fcc", "sigma": 5, "disorientation_deg": 36.87, "energy_J_m2": 1.203, "excess_volume_A": 0.25, "work_of_separation_J_m2": 4.09, "roomiest_hole_radius_A": 2.0, "roomiest_hole_radius_in_the_bulk_A": 1.9, "repeat_in_coincidence_cells": 1, "found_by": "A search of 1,241 trials on interatomic potentials, ranked by the learned PET-MAD, varied the grains' slide, the boundary's number of atoms and its repeat, at the crystal's composition. r²SCAN relaxed the lowest candidates, and this is the lowest of those that ended soundly, or the simplest that ties with it. Another form lies within 3% of its energy."}, "in_the_perfect_crystal": [{"defect": "W on a site", "searched": {"PET-MAD": {"starts": 5, "forms": 1}, "r²SCAN": {"forms": 1}}, "forms": [{"form": "A", "W": {"neighbours_A": {"Rh": [2.67, 2.67, 2.67, 2.67, 2.67, 2.67, 2.67, 2.67, 2.67, 2.67, 2.67, 2.67]}, "next_atom_beyond_those_A": 3.8, "Voronoi_volume_A3": 13.5, "from_the_nearest_Rh_site_A": 0.0, "Bader_charge_e": 1.19}, "over_the_lowest_form_eV": {"r²SCAN": 0.0}}], "lowest_form_over_the_lowest_state_of_W_here_eV": {"r²SCAN": 0.0, "PBEsol": 0.0, "RPBE": 0.0}}, {"defect": "W in place of Rh, with one Rh vacancy", "searched": {"PET-MAD": {"starts": 20, "forms": 6, "paths": 12}, "r²SCAN": {"forms": 3, "paths": 1}}, "forms": [{"form": "A", "W": {"neighbours_A": {"Rh": [2.65, 2.65, 2.65, 2.65, 2.67, 2.67, 2.68, 2.69, 2.69, 2.69, 2.69, 2.72]}, "next_atom_beyond_those_A": 3.78, "Voronoi_volume_A3": 13.5, "from_the_nearest_Rh_site_A": 0.04, "Bader_charge_e": 1.2}, "emptiest_Rh_site_before_it_was_emptied": {"neighbours_A": {"Rh": [2.69, 2.69, 2.69, 2.69, 2.69, 2.69, 2.69, 2.69, 2.69, 2.69, 2.69, 2.69]}, "next_atom_beyond_those_A": 3.8, "Voronoi_volume_A3": 13.7}, "nearest_atom_to_that_site_now_A": 2.64, "W_to_that_A": 5.33, "over_the_lowest_form_eV": {"r²SCAN": 0.0}}, {"form": "B", "W": {"neighbours_A": {"Rh": [2.67, 2.67, 2.67, 2.67, 2.67, 2.67, 2.67, 2.67, 2.67, 2.67, 2.67, 2.67]}, "next_atom_beyond_those_A": 3.8, "Voronoi_volume_A3": 13.5, "from_the_nearest_Rh_site_A": 0.0, "Bader_charge_e": 1.19}, "emptiest_Rh_site_before_it_was_emptied": {"neighbours_A": {"Rh": [2.69, 2.69, 2.69, 2.69, 2.69, 2.69, 2.69, 2.69, 2.69, 2.69, 2.69, 2.69]}, "next_atom_beyond_those_A": 3.8, "Voronoi_volume_A3": 13.7}, "nearest_atom_to_that_site_now_A": 2.63, "W_to_that_A": 7.11, "over_the_lowest_form_eV": {"r²SCAN": 0.05}}, {"form": "C", "W": {"neighbours_A": {"Rh": [2.62, 2.62, 2.62, 2.62, 2.67, 2.67, 2.67, 2.69, 2.69, 2.69, 2.69]}, "next_atom_beyond_those_A": 3.75, "Voronoi_volume_A3": 14.3, "from_the_nearest_Rh_site_A": 0.04, "Bader_charge_e": 1.18}, "emptiest_Rh_site_before_it_was_emptied": {"neighbours_A": {"Rh": [2.69, 2.69, 2.69, 2.69, 2.69, 2.69, 2.69, 2.69, 2.69, 2.69, 2.69, 2.69]}, "next_atom_beyond_those_A": 3.8, "Voronoi_volume_A3": 13.7}, "nearest_atom_to_that_site_now_A": 2.62, "W_to_that_A": 2.65, "over_the_lowest_form_eV": {"r²SCAN": 0.16}}], "lowest_form_over_the_lowest_state_of_W_here_eV": {"r²SCAN": 1.73, "PBEsol": 1.96, "RPBE": 1.62}, "main_hops": [{"hop": 1, "between_forms": ["C", "C"], "atoms_that_move_A": [["W", 2.61]], "W_at_the_top": {"neighbours_A": {"Rh": [2.43, 2.43, 2.43, 2.43, 2.89, 2.89, 2.91, 2.91]}, "next_atom_beyond_those_A": 3.53, "Voronoi_volume_A3": 16.9, "Bader_charge_e": 1.17}, "top_over_its_two_ends_eV": {"r²SCAN": [2.28, 2.28]}, "top_over_the_lowest_form_eV": {"r²SCAN": 2.44}}], "lowest_route_in_any_direction": {"hops_in_a_repeat": 4, "repeat_A": 2.69, "highest_hop": 1, "migration_barrier_eV": {"r²SCAN": 2.44, "PBEsol": 2.48, "RPBE": 2.28}}}, {"defect": "W as an interstitial, or on a site beside an interstitial Rh atom", "not_calculated": "The learned potential put this defect's forms, and any routes that it found, over 1 eV above another's."}], "at_the_boundary": [{"defect": "W on a site", "searched": {"PET-MAD": {"starts": 36, "forms": 20}, "r²SCAN": {"forms": 9}}, "forms": [{"form": "A", "W": {"height_A": 2.9, "neighbours_A": {"Rh": [2.61, 2.61, 2.62, 2.63, 2.65, 2.67, 2.7, 2.71, 2.71, 2.72, 2.73, 2.74]}, "next_atom_beyond_those_A": 3.76, "Voronoi_volume_A3": 13.5, "from_the_nearest_Rh_site_A": 0.07, "Bader_charge_e": 1.19}, "over_the_lowest_form_eV": {"r²SCAN": 0.0}}], "lowest_form_over_the_lowest_state_of_W_here_eV": {"r²SCAN": 0.0, "PBEsol": 0.0, "RPBE": 0.0}}, {"defect": "W in place of Rh, with one Rh vacancy", "searched": {"PET-MAD": {"starts": 292, "forms": 374, "paths": 698}, "r²SCAN": {"forms": 44, "paths": 20, "further_tops_looked_at": 13}}, "forms": [{"form": "A", "W": {"height_A": 0.77, "neighbours_A": {"Rh": [2.47, 2.48, 2.51, 2.57, 2.65, 2.72, 2.73, 2.75, 2.81, 3.15]}, "next_atom_beyond_those_A": 3.62, "Voronoi_volume_A3": 15.3, "from_the_nearest_Rh_site_A": 1.32, "Bader_charge_e": 1.19}, "emptiest_Rh_site_before_it_was_emptied": {"height_A": 1.15, "neighbours_A": {"Rh": [2.46, 2.63, 2.64, 2.64, 2.65, 2.66, 2.66, 2.7, 2.72, 2.78]}, "next_atom_beyond_those_A": 3.42, "Voronoi_volume_A3": 14.5}, "nearest_atom_to_that_site_now_A": 1.53, "W_to_that_A": 1.53, "over_the_lowest_form_eV": {"r²SCAN": 0.0}}, {"form": "B", "W": {"height_A": 0.77, "neighbours_A": {"Rh": [2.47, 2.48, 2.51, 2.57, 2.64, 2.71, 2.72, 2.75, 2.82, 3.16]}, "next_atom_beyond_those_A": 3.61, "Voronoi_volume_A3": 15.3, "from_the_nearest_Rh_site_A": 1.33, "Bader_charge_e": 1.2}, "emptiest_Rh_site_before_it_was_emptied": {"height_A": 1.15, "neighbours_A": {"Rh": [2.46, 2.63, 2.64, 2.64, 2.65, 2.66, 2.66, 2.7, 2.72, 2.78]}, "next_atom_beyond_those_A": 3.43, "Voronoi_volume_A3": 14.5}, "nearest_atom_to_that_site_now_A": 1.52, "W_to_that_A": 1.52, "over_the_lowest_form_eV": {"r²SCAN": 0.0}}, {"form": "C", "W": {"height_A": 0.77, "neighbours_A": {"Rh": [2.47, 2.48, 2.51, 2.56, 2.65, 2.71, 2.73, 2.75, 2.82, 3.16]}, "next_atom_beyond_those_A": 3.62, "Voronoi_volume_A3": 15.3, "from_the_nearest_Rh_site_A": 1.33, "Bader_charge_e": 1.2}, "emptiest_Rh_site_before_it_was_emptied": {"height_A": 1.15, "neighbours_A": {"Rh": [2.46, 2.63, 2.64, 2.64, 2.65, 2.66, 2.66, 2.7, 2.73, 2.78]}, "next_atom_beyond_those_A": 3.42, "Voronoi_volume_A3": 14.5}, "nearest_atom_to_that_site_now_A": 1.51, "W_to_that_A": 1.51, "over_the_lowest_form_eV": {"r²SCAN": 0.02}}, {"form": "D", "W": {"height_A": 1.14, "neighbours_A": {"Rh": [2.44, 2.57, 2.58, 2.6, 2.61, 2.62, 2.64, 2.75, 2.82, 3.08]}, "next_atom_beyond_those_A": 3.69, "Voronoi_volume_A3": 15.0, "from_the_nearest_Rh_site_A": 0.1, "Bader_charge_e": 1.16}, "emptiest_Rh_site_before_it_was_emptied": {"height_A": 1.14, "neighbours_A": {"Rh": [2.47, 2.63, 2.64, 2.64, 2.65, 2.66, 2.66, 2.7, 2.73, 2.77]}, "next_atom_beyond_those_A": 3.42, "Voronoi_volume_A3": 14.5}, "nearest_atom_to_that_site_now_A": 1.54, "W_to_that_A": 2.61, "host_atoms_well_off_their_sites": 2, "over_the_lowest_form_eV": {"r²SCAN": 0.37}}, {"form": "E", "W": {"height_A": 1.14, "neighbours_A": {"Rh": [2.45, 2.57, 2.59, 2.6, 2.61, 2.62, 2.65, 2.74, 2.78, 3.09]}, "next_atom_beyond_those_A": 3.67, "Voronoi_volume_A3": 15.0, "from_the_nearest_Rh_site_A": 0.11, "Bader_charge_e": 1.16}, "emptiest_Rh_site_before_it_was_emptied": {"height_A": 1.15, "neighbours_A": {"Rh": [2.46, 2.63, 2.64, 2.64, 2.65, 2.66, 2.66, 2.7, 2.72, 2.78]}, "next_atom_beyond_those_A": 3.42, "Voronoi_volume_A3": 14.5}, "nearest_atom_to_that_site_now_A": 1.56, "W_to_that_A": 2.62, "host_atoms_well_off_their_sites": 1, "over_the_lowest_form_eV": {"r²SCAN": 0.37}}, {"form": "F", "W": {"height_A": 1.14, "neighbours_A": {"Rh": [2.45, 2.58, 2.6, 2.61, 2.62, 2.62, 2.65, 2.75, 2.76, 3.08]}, "next_atom_beyond_those_A": 3.66, "Voronoi_volume_A3": 15.1, "from_the_nearest_Rh_site_A": 0.09, "Bader_charge_e": 1.16}, "emptiest_Rh_site_before_it_was_emptied": {"height_A": 1.15, "neighbours_A": {"Rh": [2.46, 2.63, 2.64, 2.64, 2.64, 2.66, 2.66, 2.7, 2.72, 2.78]}, "next_atom_beyond_those_A": 3.42, "Voronoi_volume_A3": 14.5}, "nearest_atom_to_that_site_now_A": 1.56, "W_to_that_A": 2.64, "host_atoms_well_off_their_sites": 1, "over_the_lowest_form_eV": {"r²SCAN": 0.4}}, {"form": "G", "W": {"height_A": 1.14, "neighbours_A": {"Rh": [2.44, 2.58, 2.59, 2.6, 2.61, 2.62, 2.64, 2.74, 2.8, 3.08]}, "next_atom_beyond_those_A": 3.68, "Voronoi_volume_A3": 15.0, "from_the_nearest_Rh_site_A": 0.09, "Bader_charge_e": 1.16}, "emptiest_Rh_site_before_it_was_emptied": {"height_A": 1.15, "neighbours_A": {"Rh": [2.47, 2.63, 2.64, 2.64, 2.65, 2.66, 2.66, 2.7, 2.72, 2.77]}, "next_atom_beyond_those_A": 3.42, "Voronoi_volume_A3": 14.5}, "nearest_atom_to_that_site_now_A": 1.53, "W_to_that_A": 2.63, "host_atoms_well_off_their_sites": 1, "over_the_lowest_form_eV": {"r²SCAN": 0.41}}], "lowest_form_over_the_lowest_state_of_W_here_eV": {"r²SCAN": 1.34, "PBEsol": 1.47, "RPBE": 1.26}, "main_hops": [{"hop": 1, "between_forms": ["D", "E"], "atoms_that_move_A": [["W", 2.54], ["Rh", 1.22], ["Rh", 1.16], ["Rh", 0.92]], "W_at_the_top": {"height_A": 0.95, "neighbours_A": {"Rh": [2.46, 2.46, 2.47, 2.47, 2.86, 2.86, 2.91, 2.93, 2.93, 2.93]}, "next_atom_beyond_those_A": 3.58, "Voronoi_volume_A3": 15.4, "Bader_charge_e": 1.18}, "top_over_its_two_ends_eV": {"r²SCAN": [0.63, 0.63]}, "top_over_the_lowest_form_eV": {"r²SCAN": 1.0}}, {"hop": 2, "between_forms": ["F", "G"], "atoms_that_move_A": [["W", 2.58], ["Rh", 1.23], ["Rh", 1.17], ["Rh", 0.83]], "W_at_the_top": {"height_A": 0.95, "neighbours_A": {"Rh": [2.46, 2.46, 2.47, 2.47, 2.85, 2.88, 2.92, 2.92, 2.92, 2.94]}, "next_atom_beyond_those_A": 3.57, "Voronoi_volume_A3": 15.4, "Bader_charge_e": 1.18}, "top_over_its_two_ends_eV": {"r²SCAN": [0.64, 0.63]}, "top_over_the_lowest_form_eV": {"r²SCAN": 1.04}}], "lowest_route_along_[310]": {"hops_in_a_repeat": 15, "repeat_A": {"[310]": 6.01, "[-130]": 0.0}, "highest_hop": 2, "migration_barrier_eV": {"r²SCAN": 1.04, "PBEsol": 1.01, "RPBE": 0.91}}, "lowest_route_along_[-130]": {"hops_in_a_repeat": 16, "repeat_A": {"[310]": 0.0, "[-130]": 6.01}, "highest_hop": 1, "migration_barrier_eV": {"r²SCAN": 1.0, "PBEsol": 0.98, "RPBE": 0.88}}}, {"defect": "W as an interstitial, or on a site beside an interstitial Rh atom", "searched": {"PET-MAD": {"starts": 257, "forms": 218, "paths": 1289}, "r²SCAN": {"forms": 39, "paths": 20, "further_tops_looked_at": 52}}, "forms": [{"form": "A", "W": {"height_A": 3.02, "neighbours_A": {"Rh": [2.59, 2.61, 2.62, 2.65, 2.65, 2.66, 2.66, 2.66, 2.69, 2.7, 2.7, 2.77]}, "next_atom_beyond_those_A": 3.71, "Voronoi_volume_A3": 13.3, "from_the_nearest_Rh_site_A": 0.09, "Bader_charge_e": 1.2}, "Rh_atom_farthest_off_a_site": {"height_A": 0.69, "neighbours_A": {"Rh": [2.52, 2.55, 2.56, 2.65, 2.66, 2.66, 2.68, 2.71, 2.72, 2.76, 2.83]}, "next_atom_beyond_those_A": 3.63, "Voronoi_volume_A3": 14.0, "from_the_nearest_Rh_site_A": 1.24}, "W_to_that_A": 3.71, "host_atoms_well_off_their_sites": 6, "over_the_lowest_form_eV": {"r²SCAN": 0.0}}, {"form": "B", "W": {"height_A": 0.57, "neighbours_A": {"Rh": [2.36, 2.42, 2.45, 2.52, 2.55, 2.56, 2.56, 2.57, 2.68]}, "next_atom_beyond_those_A": 3.14, "Voronoi_volume_A3": 12.7, "from_the_nearest_Rh_site_A": 1.45, "Bader_charge_e": 1.16}, "host_atoms_well_off_their_sites": 1, "over_the_lowest_form_eV": {"r²SCAN": 0.51}}, {"form": "C", "W": {"height_A": 0.55, "neighbours_A": {"Rh": [2.36, 2.42, 2.46, 2.52, 2.55, 2.55, 2.56, 2.57, 2.68]}, "next_atom_beyond_those_A": 3.15, "Voronoi_volume_A3": 12.7, "from_the_nearest_Rh_site_A": 1.48, "Bader_charge_e": 1.16}, "host_atoms_well_off_their_sites": 1, "over_the_lowest_form_eV": {"r²SCAN": 0.53}}, {"form": "D", "W": {"height_A": 0.81, "neighbours_A": {"Rh": [2.35, 2.4, 2.42, 2.47, 2.47, 2.6, 2.7, 2.75, 2.95]}, "next_atom_beyond_those_A": 3.08, "Voronoi_volume_A3": 13.2, "from_the_nearest_Rh_site_A": 1.32, "Bader_charge_e": 1.15}, "host_atoms_well_off_their_sites": 1, "over_the_lowest_form_eV": {"r²SCAN": 0.55}}, {"form": "E", "W": {"height_A": 0.82, "neighbours_A": {"Rh": [2.36, 2.4, 2.41, 2.47, 2.47, 2.63, 2.72, 2.77, 2.94]}, "next_atom_beyond_those_A": 3.02, "Voronoi_volume_A3": 13.2, "from_the_nearest_Rh_site_A": 1.27, "Bader_charge_e": 1.15}, "Rh_atom_farthest_off_a_site": {"height_A": 0.56, "neighbours_A": {"W": [2.4], "Rh": [2.45, 2.46, 2.56, 2.59, 2.6, 2.6, 2.63, 2.63]}, "next_atom_beyond_those_A": 3.05, "Voronoi_volume_A3": 13.2, "from_the_nearest_Rh_site_A": 1.33}, "W_to_that_A": 2.4, "host_atoms_well_off_their_sites": 1, "over_the_lowest_form_eV": {"r²SCAN": 0.58}}], "lowest_form_over_the_lowest_state_of_W_here_eV": {"r²SCAN": 1.79, "PBEsol": 1.92, "RPBE": 1.61}, "main_hops": [{"hop": 1, "between_forms": ["one that isn't listed", "one that isn't listed"], "atoms_that_move_A": [["W", 1.18], ["Rh", 0.89], ["Rh", 0.89]], "W_at_the_top": {"height_A": 0.01, "neighbours_A": {"Rh": [2.38, 2.38, 2.43, 2.43, 2.51, 2.51, 2.53, 2.53, 2.9, 2.91]}, "next_atom_beyond_those_A": 3.82, "Voronoi_volume_A3": 12.1, "Bader_charge_e": 1.14}, "top_over_the_lowest_form_eV": {"r²SCAN": 0.99}}, {"hop": 2, "between_forms": ["C", "D"], "atoms_that_move_A": [["W", 1.47], ["Rh", 1.27], ["Rh", 0.99]], "W_at_the_top": {"height_A": 0.0, "neighbours_A": {"Rh": [2.38, 2.38, 2.43, 2.43, 2.51, 2.51, 2.53, 2.53, 2.9, 2.91]}, "next_atom_beyond_those_A": 3.82, "Voronoi_volume_A3": 12.1, "Bader_charge_e": 1.14}, "top_over_its_two_ends_eV": {"r²SCAN": [0.47, 0.45]}, "top_over_the_lowest_form_eV": {"r²SCAN": 1.0}}, {"hop": 3, "between_forms": ["B", "E"], "atoms_that_move_A": [["W", 1.52], ["Rh", 1.32], ["Rh", 1.02]], "W_at_the_top": {"height_A": 0.0, "neighbours_A": {"Rh": [2.38, 2.38, 2.43, 2.43, 2.51, 2.51, 2.54, 2.54, 2.9, 2.9]}, "next_atom_beyond_those_A": 3.82, "Voronoi_volume_A3": 12.1, "Bader_charge_e": 1.14}, "top_over_its_two_ends_eV": {"r²SCAN": [0.52, 0.44]}, "top_over_the_lowest_form_eV": {"r²SCAN": 1.02}}], "lowest_route_along_[310]": {"hops_in_a_repeat": 13, "repeat_A": {"[310]": 6.01, "[-130]": 0.0}, "highest_hop": 2, "migration_barrier_eV": {"r²SCAN": 1.0, "PBEsol": 1.11, "RPBE": 0.9}}, "lowest_route_along_[-130]": {"highest_hop": 3, "migration_barrier_eV": {"r²SCAN": 1.02, "PBEsol": 1.13, "RPBE": 0.92}}}], "result": {"in the perfect crystal": {"carried_in_r²SCAN_by": "W in place of Rh, with one Rh vacancy", "activation_energy_eV": {"r²SCAN": 4.17, "PBEsol": 4.44, "RPBE": 3.9}}, "along [310]": {"carried_in_r²SCAN_by": "W in place of Rh, with one Rh vacancy", "activation_energy_eV": {"r²SCAN": 2.38, "PBEsol": 2.48, "RPBE": 2.17}}, "along [-130]": {"carried_in_r²SCAN_by": "W in place of Rh, with one Rh vacancy", "activation_energy_eV": {"r²SCAN": 2.33, "PBEsol": 2.45, "RPBE": 2.15}}, "segregation_energy_eV_negative_if_bound": {"r²SCAN": -0.17, "PBEsol": -0.18, "RPBE": -0.15}, "easiest_top_over_the_lowest_state_in_the_perfect_crystal_eV": {"r²SCAN": 2.17, "PBEsol": 2.27, "RPBE": 1.99}, "easiest_direction_less_the_perfect_crystal_eV": {"r²SCAN": -1.84, "PBEsol": -1.99, "RPBE": -1.76}, "agreement": "The methods agree on the sign. In r²SCAN, PBEsol and RPBE the activation energy is lower along the boundary. They span 0.23 eV, or 12% of the largest.", "with_the_segregation_energy_counted": {"about": "That difference plus the segregation energy is the change in the activation energy of the flux of W, while it's dilute and in equilibrium with the perfect crystal. A strongly bound one soon fills its sites, and then gains less.", "easiest_direction_less_the_perfect_crystal_eV": {"r²SCAN": -2.0, "PBEsol": -2.17, "RPBE": -1.91}, "agreement": "The methods agree on the sign. In r²SCAN, PBEsol and RPBE that flux has a lower activation energy along the boundary. They span 0.26 eV, or 12% of the largest."}, "log10_rates": {"about": "The common logarithm of (kT/h) exp(−E/kT), per second, with that activation energy as E. The prefactor is assumed, and entropies and correlation are left out, so it may be off by a few powers of ten.", "at_100_C": {"easiest direction": {"r²SCAN": -18.6, "PBEsol": -20.2, "RPBE": -16.1, "spread": 4.1}, "perfect crystal": {"r²SCAN": -43.4, "PBEsol": -47.1, "RPBE": -39.8, "spread": 7.3}}, "at_400_C": {"easiest direction": {"r²SCAN": -4.3, "PBEsol": -5.2, "RPBE": -2.9, "spread": 2.3}, "perfect crystal": {"r²SCAN": -18.1, "PBEsol": -20.1, "RPBE": -16.1, "spread": 4.0}}}}, "structures": {"of": "W in place of Rh, with one Rh vacancy, at the boundary, relaxed in r²SCAN", "cell_A": [[6.0093, 6.0093, 0.0], [-6.0093, 6.0093, 0.0], [-1.7949, 2.9904, 29.013]], "boundary_at_z_A": 14.51, "symbols": "Rh Rh Rh Rh Rh Rh Rh Rh Rh Rh Rh Rh Rh Rh Rh Rh Rh Rh Rh Rh Rh Rh Rh Rh Rh Rh Rh Rh Rh Rh Rh Rh Rh Rh Rh Rh Rh Rh Rh Rh Rh Rh Rh Rh Rh Rh Rh Rh Rh Rh Rh Rh Rh Rh Rh Rh Rh Rh Rh Rh Rh Rh Rh Rh Rh Rh Rh Rh Rh Rh Rh Rh Rh Rh Rh Rh Rh Rh Rh Rh Rh Rh Rh Rh Rh Rh Rh Rh Rh Rh Rh Rh Rh Rh Rh Rh Rh Rh Rh Rh Rh Rh Rh Rh Rh Rh Rh Rh Rh Rh Rh Rh Rh Rh Rh Rh Rh Rh Rh Rh Rh Rh Rh Rh Rh Rh Rh Rh Rh Rh Rh Rh Rh Rh Rh Rh Rh Rh Rh Rh Rh Rh Rh Rh Rh Rh Rh Rh W", "lowest_form_A": [[1.2, 3.61, 0.05], [4.21, 0.6, 1.85], [1.78, 5.39, 2.1], [0.62, 1.82, 2.1], [5.42, 4.19, 2.1], [2.99, 3.03, 2.1], [1.83, 5.38, 28.81], [4.2, 4.18, 28.82], [0.62, 3.02, 28.82], [2.99, 7.82, 28.82], [1.2, 9.62, 0.05], [4.21, 6.61, 1.85], [1.78, 11.4, 2.1], [0.62, 7.83, 2.1], [5.42, 10.2, 2.1], [2.99, 9.04, 2.1], [1.83, 11.4, 28.81], [4.2, 10.19, 28.82], [0.62, 9.03, 28.82], [2.99, 13.83, 28.82], [4.78, 2.38, 3.92], [3.59, 4.81, 3.92], [2.39, 1.19, 3.92], [-0.04, 6.0, 3.92], [1.18, 3.6, 3.96], [5.36, 4.19, 5.84], [0.55, 1.78, 5.84], [2.97, 2.99, 5.84], [4.16, 6.59, 5.84], [1.76, 5.4, 5.84], [4.76, 2.38, 7.74], [-0.07, 5.98, 7.75], [2.34, 1.19, 7.75], [3.53, 4.78, 7.74], [1.13, 3.58, 7.75], [4.12, 6.57, 9.65], [1.72, 5.38, 9.66], [0.52, 1.76, 9.65], [5.32, 4.19, 9.66], [2.9, 2.98, 9.65], [4.67, 2.38, 11.52], [-0.12, 6.0, 11.51], [2.32, 7.16, 11.57], [3.49, 4.77, 11.58], [1.11, 3.56, 11.57], [2.78, 2.89, 13.73], [-0.74, 4.17, 13.38], [0.44, 1.78, 13.37], [4.1, 6.56, 13.77], [1.65, 5.36, 13.46], [4.85, 2.48, 15.45], [1.79, 7.07, 15.44], [0.21, 4.83, 15.62], [-0.42, 6.66, 17.39], [0.74, 3.04, 17.44], [4.31, 4.23, 17.54], [3.16, 7.84, 17.47], [2.0, 5.41, 17.45], [2.51, 3.62, 19.37], [0.1, 4.84, 19.35], [3.72, 6.05, 19.37], [-1.09, 2.44, 19.38], [1.3, 7.25, 19.34], [4.3, 4.22, 21.26], [3.1, 7.84, 21.26], [0.69, 3.04, 21.27], [1.89, 5.44, 21.26], [-0.51, 6.63, 21.27], [-1.14, 2.42, 23.17], [2.47, 3.62, 23.16], [0.07, 4.82, 23.17], [1.27, 7.23, 23.17], [3.68, 6.02, 23.16], [-0.55, 6.62, 25.08], [3.06, 7.81, 25.07], [4.26, 4.21, 25.07], [0.64, 3.01, 25.08], [1.85, 5.42, 25.07], [2.43, 3.61, 26.95], [3.65, 6.01, 26.99], [0.02, 4.82, 26.99], [1.22, 7.21, 26.99], [-1.17, 8.4, 26.99], [4.78, 8.39, 3.92], [3.59, 10.82, 3.92], [2.39, 7.2, 3.92], [-0.04, 12.02, 3.92], [1.18, 9.61, 3.96], [5.35, 10.2, 5.84], [0.55, 7.79, 5.84], [2.96, 9.0, 5.84], [4.16, 12.6, 5.84], [1.76, 11.42, 5.84], [4.74, 8.38, 7.75], [-0.06, 11.99, 7.74], [2.33, 7.2, 7.75], [3.53, 10.79, 7.74], [1.13, 9.6, 7.75], [4.1, 12.59, 9.63], [1.7, 11.38, 9.65], [0.52, 7.79, 9.65], [5.33, 10.19, 9.65], [2.92, 8.98, 9.64], [4.69, 8.36, 11.54], [-0.12, 11.98, 11.59], [2.29, 13.18, 11.55], [3.49, 10.79, 11.56], [1.12, 9.58, 11.55], [2.9, 8.94, 13.38], [-0.76, 10.13, 13.38], [0.46, 7.8, 13.39], [4.12, 12.62, 13.34], [1.71, 11.38, 13.56], [4.9, 8.48, 15.48], [1.4, 13.29, 15.6], [3.73, 12.03, 15.67], [0.03, 11.0, 15.61], [2.48, 9.68, 15.68], [-0.5, 12.69, 17.46], [0.7, 9.03, 17.42], [4.35, 10.24, 17.45], [3.13, 13.88, 17.45], [1.89, 11.47, 17.48], [2.51, 9.64, 19.36], [0.13, 10.85, 19.37], [3.73, 12.05, 19.35], [-1.07, 8.41, 19.36], [1.3, 13.26, 19.37], [4.3, 10.25, 21.26], [3.08, 13.83, 21.26], [0.7, 9.03, 21.26], [1.9, 11.43, 21.26], [-0.5, 12.64, 21.27], [-1.14, 8.43, 23.17], [2.48, 9.63, 23.17], [0.08, 10.83, 23.17], [1.27, 13.24, 23.17], [3.67, 12.03, 23.17], [-0.55, 12.62, 25.07], [3.05, 13.82, 25.07], [4.26, 10.23, 25.08], [0.64, 9.02, 25.08], [1.85, 11.43, 25.08], [2.43, 9.62, 26.96], [3.65, 12.02, 26.99], [0.02, 10.83, 26.99], [1.22, 13.22, 26.99], [-1.17, 14.41, 26.99], [3.35, 4.74, 15.28]], "top_of_the_easiest_route_A": [[1.2, 3.61, 0.05], [4.21, 0.6, 1.85], [1.78, 5.39, 2.1], [0.62, 1.82, 2.1], [5.42, 4.19, 2.1], [2.99, 3.03, 2.1], [1.83, 5.38, 28.81], [4.2, 4.18, 28.82], [0.62, 3.02, 28.82], [2.99, 7.82, 28.82], [1.2, 9.62, 0.05], [4.21, 6.61, 1.85], [1.78, 11.4, 2.1], [0.62, 7.83, 2.1], [5.42, 10.2, 2.1], [2.99, 9.04, 2.1], [1.83, 11.4, 28.81], [4.2, 10.19, 28.82], [0.62, 9.03, 28.82], [2.99, 13.83, 28.82], [4.8, 2.39, 3.92], [3.61, 4.82, 3.92], [2.42, 1.2, 3.92], [-0.01, 6.01, 3.92], [1.2, 3.61, 3.96], [5.4, 4.21, 5.83], [0.6, 1.8, 5.83], [3.01, 3.0, 5.83], [4.21, 6.61, 5.83], [1.8, 5.42, 5.83], [4.82, 2.4, 7.73], [0.0, 6.0, 7.74], [2.41, 1.21, 7.73], [3.6, 4.8, 7.73], [1.2, 3.6, 7.74], [4.21, 6.61, 9.63], [1.82, 5.42, 9.64], [0.61, 1.8, 9.64], [5.4, 4.21, 9.63], [3.0, 3.01, 9.64], [4.83, 2.43, 11.52], [0.0, 6.02, 11.52], [2.4, 7.2, 11.56], [3.62, 4.84, 11.56], [1.2, 3.61, 11.53], [3.0, 3.02, 13.4], [-0.63, 4.19, 13.34], [0.61, 1.79, 13.4], [4.19, 6.62, 13.52], [1.72, 5.45, 13.5], [4.72, 2.43, 15.46], [1.3, 7.13, 15.64], [3.48, 4.8, 15.29], [0.16, 4.73, 15.62], [-0.59, 6.6, 17.41], [0.61, 2.98, 17.54], [4.23, 4.18, 17.58], [3.05, 7.8, 17.41], [1.9, 5.37, 17.46], [2.41, 3.6, 19.41], [-0.02, 4.82, 19.36], [3.61, 6.01, 19.4], [-1.24, 2.41, 19.39], [1.21, 7.2, 19.34], [4.21, 4.19, 21.29], [3.0, 7.81, 21.27], [0.61, 3.01, 21.28], [1.8, 5.42, 21.27], [-0.6, 6.6, 21.28], [-1.21, 2.4, 23.18], [2.41, 3.6, 23.18], [0.01, 4.8, 23.18], [1.2, 7.21, 23.18], [3.61, 6.0, 23.18], [-0.6, 6.6, 25.08], [3.01, 7.8, 25.08], [4.22, 4.2, 25.08], [0.6, 2.99, 25.08], [1.8, 5.41, 25.08], [2.41, 3.6, 26.96], [3.62, 6.0, 27.0], [0.0, 4.81, 27.0], [1.19, 7.2, 27.0], [-1.19, 8.39, 27.0], [4.8, 8.4, 3.92], [3.61, 10.83, 3.92], [2.41, 7.21, 3.92], [-0.01, 12.02, 3.92], [1.2, 9.62, 3.96], [5.4, 10.22, 5.83], [0.6, 7.8, 5.83], [3.01, 9.01, 5.83], [4.21, 12.62, 5.83], [1.8, 11.43, 5.83], [4.81, 8.41, 7.73], [0.0, 12.02, 7.73], [2.4, 7.22, 7.73], [3.6, 10.82, 7.73], [1.2, 9.62, 7.73], [4.2, 12.62, 9.63], [1.79, 11.41, 9.64], [0.61, 7.82, 9.63], [5.42, 10.22, 9.63], [3.0, 9.01, 9.63], [4.79, 8.38, 11.52], [-0.01, 12.0, 11.56], [2.41, 13.22, 11.53], [3.6, 10.81, 11.52], [1.2, 9.63, 11.56], [3.04, 8.99, 13.37], [-0.58, 10.21, 13.52], [0.57, 7.84, 13.38], [4.23, 12.64, 13.34], [1.88, 11.38, 13.5], [4.89, 8.38, 15.46], [3.46, 12.08, 15.62], [0.13, 12.02, 15.29], [2.32, 9.67, 15.65], [-0.62, 12.62, 17.58], [0.56, 9.01, 17.41], [4.2, 10.21, 17.41], [3.0, 13.82, 17.55], [1.71, 11.44, 17.45], [2.4, 9.61, 19.33], [0.01, 10.8, 19.4], [3.63, 11.99, 19.37], [-1.16, 8.38, 19.39], [1.2, 13.21, 19.41], [4.21, 10.21, 21.28], [3.0, 13.79, 21.28], [0.61, 9.0, 21.27], [1.81, 11.39, 21.28], [-0.6, 12.62, 21.29], [-1.2, 8.4, 23.18], [2.41, 9.61, 23.18], [0.01, 10.81, 23.18], [1.2, 13.22, 23.18], [3.61, 12.01, 23.18], [-0.6, 12.61, 25.08], [3.01, 13.81, 25.08], [4.22, 10.21, 25.09], [0.6, 9.0, 25.09], [1.81, 11.42, 25.08], [2.41, 9.61, 26.96], [3.62, 12.02, 27.0], [0.0, 10.82, 27.0], [1.19, 13.21, 27.0], [-1.19, 14.4, 27.0], [1.81, 2.4, 15.46]]}, "run_times": ["search for forms and paths on the learned potential PET-MAD, 28 runs (107 to 151 atoms): 2 to 2,381 s each on 8 vCPUs (AMD EPYC, Intel Xeon).", "search for forms and paths on the learned potential PET-MAD, 2 runs (149 to 151 atoms): 5,611 to 8,693 s each on 16 vCPUs (AMD EPYC).", "force constants on the learned potential PET-MAD, from which DFT's optimiser starts, 53 runs (149 to 151 atoms): 42 to 246 s each on 8 vCPUs (AMD EPYC, Intel Xeon).", "r²SCAN relaxations of forms, paths and saddles in the DFT code, 60 runs (149 to 151 atoms): 13 to 192 s each on one H100.", "r²SCAN single point, with a search for lower electronic states, in the DFT code, 23 runs (107 to 151 atoms): 35 to 90 s each on one H100.", "PBEsol stresses of the perfect crystal, for its lattice, in the DFT code (1 atoms): 6 s on 16 vCPUs (AMD EPYC).", "PBEsol single point, with a search for lower electronic states, in the DFT code, 9 runs (149 to 151 atoms): 29 to 37 s each on one H100.", "RPBE stresses of the perfect crystal, for its lattice, in the DFT code (1 atoms): 5 s on 16 vCPUs (AMD EPYC).", "RPBE single point, with a search for lower electronic states, in the DFT code, 9 runs (149 to 151 atoms): 28 to 46 s each on one H100.", "r²SCAN relaxations of forms, paths and saddles in the DFT code (149 atoms): 2,375 s on 16 vCPUs (AMD EPYC 9755).", "r²SCAN single point, with a search for lower electronic states, in the DFT code, 2 runs (108 to 150 atoms): 39 to 83 s each on one H200.", "PBEsol single point, with a search for lower electronic states, in the DFT code (150 atoms): 30 s on one H200.", "RPBE single point, with a search for lower electronic states, in the DFT code (150 atoms): 29 s on one H200.", "r²SCAN relaxations of forms, paths and saddles in the DFT code, 5 runs (107 to 108 atoms): 212 to 485 s each on 8 vCPUs (AMD EPYC, Intel Xeon).", "PBEsol single point, with a search for lower electronic states, in the DFT code, 5 runs (107 to 108 atoms): 139 to 406 s each on 8 vCPUs (AMD EPYC, AMD EPYC 9755, Intel Xeon, Intel Xeon 6975P-C).", "RPBE single point, with a search for lower electronic states, in the DFT code, 5 runs (107 to 108 atoms): 259 to 423 s each on 8 vCPUs (AMD EPYC, AMD EPYC 9755, Intel Xeon, Intel Xeon 6975P-C)."]}